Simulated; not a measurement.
{"series": "Core-level shifts of the host's atoms around a guest on a site of O in rutile GeO₂", "what_changes": "the guest and the charge, and with them at times the shape or the kind of site", "about": "These values are gathered from the members' own records, and the series may have further members that aren't given here. A pair of members is compared in the methods that have both. The methods disagree on it if two put it in opposite orders, each by more than any stated margin, and it's otherwise too close to tell if one is within that margin. Signs are counted likewise. A percentage is null where the mean size is within the margin. Agreement between methods doesn't show that they're right.", "quantities": [{"quantity": "the Ge 2p shift of the defect's own Ge, or else of the one whose bonds it changes most, or if our count of bonds finds none, of the one within 5.5 Å that has the largest initial-state shift, against its own site in the perfect crystal (or, if it's on none, the mean of the sites), in eV", "methods_and_checks": ["Each is a ΔSCF shift in VASP, with a whole core hole, on r²SCAN's structure in a cell of 144 sites, and is positive for a higher binding energy. A small v is a vacancy. This method missed its lab check: r²SCAN's shifts of hosts' atoms were a mean 56% off those measured for the same bonds at surfaces, at interfaces and in films, mostly too large at charged defects and too small at neutral ones, and its shifts of guests were 89% off. That of Si–H in silicon had the wrong sign, and no metal's line was checked."], "members": [{"member": "F_O(+1)", "note": "The Ge is on or near a site of its own, 2.0 Å from the nearest part of the defect, and has 5 O at 1.81 to 1.88 Å and 1 F at 2.02 Å.", "r²SCAN": 0.73, "HSE06": 0.74, "PBEsol": 0.69}, {"member": "N_O(-1)", "note": "The Ge is on or near a site of its own, 1.8 Å from the nearest part of the defect, and has 1 N at 1.82 Å and 5 O at 1.90 to 1.94 Å.", "r²SCAN": -0.92, "HSE06": -0.93, "PBEsol": -0.86}], "agreement": {"margin": 0.1, "all methods": {"on_each_member's_sign": {"agree": 2, "disagree": 0}, "on_each_pair's_order": {"agree": 1, "disagree": 0}}, "HSE06 against r²SCAN": {"on_each_member's_sign": {"agree": 2, "disagree": 0}, "on_each_pair's_order": {"agree": 1, "disagree": 0}, "mean_difference": 0.0, "mean_absolute_difference_as_percent_of_the_mean_size": 1.2, "mean_absolute_difference_in_changes_between_members_as_percent_of_their_mean_size": 1.2}, "PBEsol against r²SCAN": {"on_each_member's_sign": {"agree": 2, "disagree": 0}, "on_each_pair's_order": {"agree": 1, "disagree": 0}, "mean_difference": 0.01, "mean_absolute_difference_as_percent_of_the_mean_size": 6.1, "mean_absolute_difference_in_changes_between_members_as_percent_of_their_mean_size": 6.1}}}, {"quantity": "the O 1s shift of any O that is bonded to H, or else of the defect's own O, or else of the one whose bonds it changes most, or if our count of bonds finds none, of the one within 5.5 Å that has the largest initial-state shift, against its own site in the perfect crystal (or, if it's on none, the mean of the sites), in eV", "methods_and_checks": ["Each is a ΔSCF shift in VASP, with a whole core hole, on r²SCAN's structure in a cell of 144 sites, and is positive for a higher binding energy. A small v is a vacancy. This method missed its lab check: r²SCAN's shifts of hosts' atoms were a mean 56% off those measured for the same bonds at surfaces, at interfaces and in films, mostly too large at charged defects and too small at neutral ones, and its shifts of guests were 89% off. That of Si–H in silicon had the wrong sign, and no metal's line was checked."], "members": [{"member": "F_O(+1)", "note": "The O is on or near a site of its own, 2.4 Å from the nearest part of the defect, and has 3 Ge at 1.86 to 1.95 Å and 1 F at 2.40 Å. It was chosen for its initial-state shift.", "r²SCAN": 0.7, "HSE06": 0.72, "PBEsol": 0.68}, {"member": "N_O(-1)", "note": "The O is on or near a site of its own, 2.5 Å from the nearest part of the defect, and has 3 Ge at 1.85 to 1.91 Å. It was chosen for its initial-state shift.", "r²SCAN": -0.74, "HSE06": -0.76, "PBEsol": -0.71}], "agreement": {"margin": 0.1, "all methods": {"on_each_member's_sign": {"agree": 2, "disagree": 0}, "on_each_pair's_order": {"agree": 1, "disagree": 0}}, "HSE06 against r²SCAN": {"on_each_member's_sign": {"agree": 2, "disagree": 0}, "on_each_pair's_order": {"agree": 1, "disagree": 0}, "mean_difference": 0.0, "mean_absolute_difference_as_percent_of_the_mean_size": 2.8, "mean_absolute_difference_in_changes_between_members_as_percent_of_their_mean_size": 2.8}, "PBEsol against r²SCAN": {"on_each_member's_sign": {"agree": 2, "disagree": 0}, "on_each_pair's_order": {"agree": 1, "disagree": 0}, "mean_difference": 0.005, "mean_absolute_difference_as_percent_of_the_mean_size": 3.5, "mean_absolute_difference_in_changes_between_members_as_percent_of_their_mean_size": 3.5}}}]}